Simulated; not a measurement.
{"formula": "La2ZnSe4", "space_group": "Fd-3m", "property": "phonon spectrum", "method": {"name": "harmonic phonons by finite displacements in r²SCAN+rVV10", "program": "The DFT code for the forces and phonopy 4.13 for the interpolation, with our own scripts for the force constants and sums", "known_error": "In our tests of r²SCAN on insulators without moments, the highest optical frequency at Γ, without any longitudinal shift, was typically 1.3% from the measured one (91 crystals) and the entropy at 298 K 1.2% (62), with nine in ten within about 6 and 4%, but one soft polar mode was 30% too low."}, "notes": ["The force constants are from frozen waves at 3 distinct wavevectors, on a superlattice that is at least 16 Å across.", "The LO–TO splitting is from Born charges and ε∞ found by perturbation theory with r²SCAN.", "The optical frequencies at Γ are without the shift of the longitudinal modes.", "The sums over the modes are given whether or not the crystal survives to each temperature, and leave out anharmonicity and thermal expansion.", "An instability between the calculated wavevectors could be missed, as could a weak one to a uniform strain.", "The Debye temperature is that of a Debye spectrum with the same mean frequency, and can lie far from the usual one, which rests on the sound waves.", "The dispersion's lines are in the reciprocal axes of the conventional cell, and run from Γ up to the wave that doubles the primitive cell. A point with * is interpolated, which is least sure for the lowest branches, and can make a real mode imaginary. At ζ = 0 the longitudinal modes have their shift for that direction."], "caution": "The crystal's structure or ground state is in some doubt; see the notes after the results.", "values": {"has_imaginary_modes": false, "highest_frequency_cm-1": 216, "optical_frequencies_at_gamma_cm-1": [25, 25, 25, 75, 75, 75, 75, 75, 105, 105, 105, 105, 105, 106, 106, 106, 118, 118, 118, 125, 125, 125, 135, 135, 135, 139, 139, 141, 141, 141, 148, 166, 166, 166, 177, 177, 177, 193, 208], "highest_longitudinal_frequency_at_gamma_cm-1": 216, "frequencies_at_zone_boundary_cm-1": {"L": [18, 33, 33, 45, 45, 61, 61, 73, 73, 79, 87, 91, 104, 105, 105, 109, 109, 109, 110, 110, 119, 119, 123, 131, 131, 134, 135, 135, 143, 143, 145, 145, 154, 161, 161, 166, 166, 172, 178, 188, 199, 216], "X": [35, 35, 45, 45, 57, 57, 69, 69, 70, 70, 97, 97, 101, 101, 105, 105, 111, 111, 112, 112, 120, 120, 126, 126, 128, 128, 133, 133, 139, 139, 153, 153, 160, 160, 166, 166, 166, 166, 189, 189, 198, 198]}, "dispersion_cm-1": {"(ζ, 0, 0)": {"ζ = 0": [0, 0, 0, 25, 25, 25, 75, 75, 75, 75, 77, 105, 105, 105, 105, 105, 106, 106, 106, 118, 118, 125, 125, 125, 130, 135, 135, 135, 139, 139, 141, 141, 148, 164, 166, 166, 166, 177, 177, 193, 208, 216], "ζ = 1/2*": [27, 27, 32, 32, 39, 53, 63, 70, 74, 74, 84, 99, 99, 105, 106, 106, 108, 110, 110, 120, 120, 127, 128, 128, 130, 130, 133, 133, 135, 137, 145, 145, 160, 160, 162, 162, 173, 174, 174, 196, 201, 210], "ζ = 1": [35, 35, 45, 45, 57, 57, 69, 69, 70, 70, 97, 97, 101, 101, 105, 105, 111, 111, 112, 112, 120, 120, 126, 126, 128, 128, 133, 133, 139, 139, 153, 153, 160, 160, 166, 166, 166, 166, 189, 189, 198, 198]}, "(ζ, ζ, 0)": {"ζ = 0": [0, 0, 0, 25, 25, 25, 75, 75, 75, 75, 77, 105, 105, 105, 105, 105, 106, 106, 106, 118, 118, 125, 125, 125, 130, 135, 135, 135, 139, 139, 141, 141, 148, 164, 166, 166, 166, 177, 177, 193, 208, 216], "ζ = 1/2*": [27, 37, 38, 39, 47, 60, 62, 71, 72, 75, 83, 89, 104, 105, 108, 108, 109, 110, 111, 117, 118, 120, 126, 127, 131, 134, 134, 135, 142, 143, 143, 145, 157, 161, 162, 165, 168, 172, 176, 194, 197, 211], "ζ = 1": [35, 35, 45, 45, 57, 57, 69, 69, 70, 70, 97, 97, 101, 101, 105, 105, 111, 111, 112, 112, 120, 120, 126, 126, 128, 128, 133, 133, 139, 139, 153, 153, 160, 160, 166, 166, 166, 166, 189, 189, 198, 198]}, "(ζ, ζ, ζ)": {"ζ = 0": [0, 0, 0, 25, 25, 25, 75, 75, 75, 75, 77, 105, 105, 105, 105, 105, 106, 106, 106, 118, 118, 125, 125, 125, 130, 135, 135, 135, 139, 139, 141, 141, 148, 164, 166, 166, 166, 177, 177, 193, 208, 216], "ζ = 1/4*": [22, 22, 22, 36, 36, 49, 67, 67, 74, 74, 82, 97, 105, 105, 107, 107, 108, 109, 109, 119, 119, 122, 124, 131, 131, 133, 134, 134, 138, 138, 143, 143, 153, 164, 164, 164, 172, 173, 173, 196, 203, 215], "ζ = 1/2": [18, 33, 33, 45, 45, 61, 61, 73, 73, 79, 87, 91, 104, 105, 105, 109, 109, 109, 110, 110, 119, 119, 123, 131, 131, 134, 135, 135, 143, 143, 145, 145, 154, 161, 161, 166, 166, 172, 178, 188, 199, 216]}}, "density_of_states": {"bin_width_cm-1": 20, "percent_of_modes": [0, 7, 7, 10, 5, 20, 21, 9, 13, 5, 3]}, "mean_frequency_cm-1": 117, "mean_frequency_by_element_cm-1": {"La": 108, "Zn": 117, "Se": 122}, "debye_temperature_of_the_mean_frequency_K": 225, "widest_gap_cm-1": 0, "zero_point_energy_meV_per_atom": 21.8, "vibrational_free_energy_meV_per_atom": {"50 K": 21, "100 K": 14, "200 K": -12, "298 K": -51, "600 K": -212, "1000 K": -486}, "vibrational_entropy_J_per_K_mol_atoms": {"50 K": 6.7, "100 K": 17.5, "200 K": 32.6, "298 K": 42.1, "600 K": 59.3, "1000 K": 71.9}, "isochoric_heat_capacity_J_per_K_mol_atoms": {"50 K": 11.2, "100 K": 19.4, "200 K": 23.3, "298 K": 24.2, "600 K": 24.8, "1000 K": 24.9}, "isochoric_specific_heat_at_298_K_J_per_g_K": 0.257, "mean_on_site_force_constant_N_per_m": {"La": 119, "Zn": 58, "Se": 78}, "rms_displacement_along_one_axis_at_298_K_Å": {"La": 0.118, "Zn": 0.119, "Se": 0.119}, "rms_displacement_along_one_axis_at_0_K_Å": {"La": 0.04, "Zn": 0.051, "Se": 0.047}}, "structure": {"origin_choice": 2, "cell": {"a": 11.884}, "sites": [["La", "16c", 0, 0, 0], ["Zn", "8b", 0.375, 0.375, 0.375], ["Se", "32e", 0.2525, 0.2525, 0.2525]], "relaxed_in": "r²SCAN+rVV10", "starting_structure": "a guess, made by putting other elements into a known structure and scaling its cell"}, "ground_state": {"method": "r²SCAN+rVV10", "program": "dft", "energy_above_hull_meV_per_atom": 192, "magnetic_order": "none"}, "notes_on_the_results": {"notes": ["The zone's boundary is listed only where a wave doubles the cell. The softest mode there has 58% of its kinetic energy on La and 42% on Se, and moves the atoms mostly across the wavevector. La moves furthest.", "The spectrum has no gap wider than 6 cm⁻¹.", "The remaining notes are on the crystal's structure and ground state.", "At its size, the gap in r²SCAN+rVV10 is typically 20 to 40% too narrow, by our tests, and can be under half the real one."]}, "run_times": {"this_property": ["r²SCAN+rVV10 single point (14 atoms, 128 k-points): 21 s on 4 vCPUs (AMD EPYC).", "r²SCAN+rVV10 single point, 14 runs: from 27 s (14 atoms, 128 k-points) to 2.0 min (28 atoms, 64 k-points) on 16 vCPUs (AMD EPYC), summing to 16 min.", "r²SCAN DFPT permittivity and Born charges with their ground state (14 atoms, 5×5×5 k-mesh, further k-points of its own for the field's response): 49 s on 16 vCPUs (AMD EPYC).", "phonopy, phonon spectrum and thermal properties from given force constants (14 atoms): 3 s on 4 vCPUs (AMD EPYC).", "phonopy, phonon density of states from given force constants (14 atoms): 1 s on 4 vCPUs (AMD EPYC).", "phonopy, phonon dispersion from given force constants (14 atoms): 2 s on 4 vCPUs (AMD EPYC).", "Together these used 4.5 vCPU-hours."]}}